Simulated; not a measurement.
{"material": "Fm-3m SrTe(100) on P-3m1 ThCu₂P₂(0001)", "family": "junctions of semiconductors and insulators", "design": {"substrate": "ThCu2P2", "film": "SrTe", "fit": 1}, "method": "One abrupt interface between two stoichiometric slabs in vacuum, at 0 K, with the film strained to the substrate. Indices are on the axes of each space group's standard setting. Each crystal was relaxed beforehand in r²SCAN+rVV10 in VASP. The learned potential PET-MAD ranked its faces and endings, and with D3 chose the arrangement, and but for magnetic metals and some other magnets set the film's thinning and inner displacements and each slab's far face, which DFT holds as they are. r²SCAN+rVV10 in our DFT code (PAW, 480 eV, dipole correction) relaxed up to 6 Å on each side of the interface, and the same atoms of each slab alone, for up to three pairs of endings. The values are those of the pair with the highest work of separation less the cost of its two cuts, which is the potential's less what the bare slabs gain in DFT. Band edges are those of the unstrained bulk crystals in HSE06, plus any spin–orbit shift from r²SCAN in VASP, lined up by the atoms' potentials in each slab's middle, and followed to the interface along any field there.", "check_against_measurements": {"summary": "The valence offsets were compared with published measurements on 103 pairs, whatever face was measured, and the conduction offsets on 40, many of them derived from measured gaps. They were 0.91 and 0.93 eV off (root mean square). Half of the valence offsets were within 0.38 eV, but 19 missed by over 1 eV, and the worst by 3.9 eV. Sorted afterwards, those with a face that is said to be made neutral by a partly filled plane, or with a warning of a field, did no better than predicting no change, and those with a gap of over 6 eV were about 1.2 eV off. The work and the dipole are unchecked. About a fifth of the library was added after this comparison: most of its magnets, ordered alloys and semimetals, every crystal of over 24 atoms, and those with Pr, Nd or a noble gas.", "properties": {"valence offset": {"bar": "missed, with a mean error in a change of 0.92 eV, against a bar of 0.35 and 1.76 for predicting no change", "least_change_taken_as_resolved": "0.95 eV"}, "conduction offset": {"bar": "missed, with a mean error in a change of 0.70 eV, against a bar of 0.35 and 1.42 for predicting no change", "least_change_taken_as_resolved": "0.95 eV"}}}, "known_limit": "Our DFT code often warns that a k-mesh, which is shifted off Γ, lacks the crystal's symmetry. For 107 bulk crystals with that warning, the HSE06 gaps were within 0.1 eV of VASP's. Its effect on the slabs is untested.", "warnings": ["Nothing tests how far the two crystals would react in time, or whether this interface could be grown. Other faces, endings or oxygen contents can give very different values."], "substrate": {"formula": "ThCu2P2", "space_group": "P-3m1", "lattice_lengths_A": [3.998, 3.998, 6.475], "face": "(0001)", "cells_in_the_ending": 1, "outer_planes_before_relaxing": "Cu, P at 0.6 Å, Th at 2.4 Å", "on_the_relaxed_bare_face": "each element's outermost atom lies at a depth of 0.0 Å for Cu, 0.3 Å for P and 2.1 Å for Th", "hse06_gap_eV": 0.35, "r2scan_rvv10_gap_without_spin_orbit_coupling_eV": 0.2, "spin_orbit_coupling_included": true, "bare_ionisation_energy_eV": 4.84, "bare_electron_affinity_eV": 4.49}, "film": {"formula": "SrTe", "space_group": "Fm-3m", "lattice_lengths_A": [6.679, 6.679, 6.679], "face": "(100)", "cells_in_the_ending": 1, "outer_planes_before_relaxing": "SrTe, SrTe at 3.3 Å", "on_the_relaxed_bare_face": "each element's outermost atom lies at a depth of 0.0 Å for Te and 0.1 Å for Sr", "note": "The lattice lengths are the unstrained crystal's, and the bare levels the strained film's.", "hse06_gap_eV": 2.2, "r2scan_rvv10_gap_without_spin_orbit_coupling_eV": 2.1, "spin_orbit_coupling_included": true, "bare_ionisation_energy_eV": 4.65, "bare_electron_affinity_eV": 2.45}, "fit": "3 cells of SrTe(100) on 5 of ThCu₂P₂(0001), with [001] along [1-100], in 69.2 Å² and 136 atoms; the film is strained by +3.7% and −0.2% in the plane and −0.3% along its normal", "values": {"valence_offset_eV": -0.57, "conduction_offset_eV": 1.28, "work_of_separation_J_per_m2": 0.71, "shortest_distance_across_A": 2.67, "interface_dipole_eV": -0.76, "alignment": "straddling (type I), with the lower conduction edge in ThCu₂P₂ and the higher valence edge in ThCu₂P₂"}, "standard_errors": {}, "definitions": {"valence_offset_eV": "The film's valence edge less the substrate's.", "conduction_offset_eV": "The film's conduction edge less the substrate's.", "work_of_separation_J_per_m2": "The energy to part the interface into two relaxed slabs, with the film still strained.", "shortest_distance_across_A": "The shortest distance between an atom of the substrate and one of the film.", "interface_dipole_eV": "How far joining raises the film's levels against the substrate's, from where a common vacuum level puts them."}, "search": ["the learned potential PET-MAD, with D3's dispersion, relaxed 32 placings, and has a work of separation of 0.83 J/m² for this one", "ThCu₂P₂ ends, before relaxing and in one cell of its face, in Cu, P at 0.6 Å, Th at 2.4 Å", "SrTe ends, before relaxing and in one cell of its face, in SrTe, SrTe at 3.3 Å"], "other_endings": [], "bonding": "shortest distance across 2.67 Å (Te–Cu, the film's atom first); contacts within 1.17 times their covalent radii and 0.7 Å of both atoms' shortest: Te–Cu 4.3 per nm² at 2.67–2.81 Å, Sr–Cu 5.8 per nm² at 3.08–3.35 Å, Sr–P 1.4 per nm² at 3.29 Å", "structure": {"cell_A": [[0.0, 6.924, 0.0], [-9.995, -3.462, 0.0], [0.0, 0.0, 56.0]], "symbols": "Cu P Th P Cu Cu P Th P Cu Cu P Th P Cu Cu P Th P Cu Cu P Th P Cu Cu P Th P Cu Cu P Th P Cu Cu P Th P Cu Cu P Th P Cu Cu P Th P Cu Cu P Th P Cu Cu P Th P Cu Cu P Th P Cu Cu P Th P Cu Cu P Th P Cu Cu P Th P Cu Cu P Th P Cu Cu P Th P Cu Cu P Th P Cu Cu P Th P Cu Sr Te Sr Te Sr Te Sr Te Sr Te Sr Te Sr Te Sr Te Sr Te Sr Te Sr Te Sr Te Sr Te Sr Te Sr Te Sr Te Sr Te Sr Te", "substrate_atoms": 100, "positions_from_the_learned_potential_A": [[-6.0, 1.15, 6.54], [-8.0, 2.31, 6.75], [-8.0, -0.0, 8.54], [-6.0, 1.15, 10.27], [-8.0, 2.31, 10.91], [-6.0, 1.15, 12.67], [-8.0, 2.31, 13.28], [-8.0, 0.0, 15.03], [-6.0, 1.15, 16.77], [-8.0, 2.31, 17.38], [-6.0, 1.15, 19.14], [-8.0, 2.31, 19.76], [-8.0, 0.0, 21.5], [-6.0, 1.15, 23.24], [-8.0, 2.31, 23.86], [-5.87, 1.03, 25.66], [-7.83, 2.2, 26.26], [-7.83, -0.08, 28.03], [-5.89, 1.11, 29.87], [-8.0, 2.22, 30.31], [-2.0, 1.15, 6.54], [-4.0, 2.31, 6.75], [-4.0, -0.0, 8.54], [-2.0, 1.15, 10.27], [-4.0, 2.31, 10.91], [-2.0, 1.15, 12.67], [-4.0, 2.31, 13.28], [-4.0, 0.0, 15.03], [-2.0, 1.15, 16.77], [-4.0, 2.31, 17.38], [-2.0, 1.15, 19.14], [-4.0, 2.31, 19.76], [-4.0, 0.0, 21.5], [-2.0, 1.15, 23.24], [-4.0, 2.31, 23.86], [-1.89, 1.04, 25.65], [-3.92, 2.2, 26.26], [-3.94, -0.08, 28.03], [-1.85, 0.99, 29.68], [-3.77, 2.21, 30.31], [-4.0, 4.61, 6.54], [-6.0, -1.15, 6.75], [-6.0, 3.46, 8.54], [-4.0, 4.62, 10.27], [-6.0, -1.15, 10.91], [-4.0, 4.62, 12.67], [-6.0, -1.15, 13.28], [-6.0, 3.46, 15.03], [-4.0, 4.62, 16.77], [-6.0, -1.15, 17.38], [-4.0, 4.62, 19.14], [-6.0, -1.15, 19.76], [-6.0, 3.46, 21.5], [-4.0, 4.62, 23.24], [-6.0, -1.15, 23.86], [-3.9, 4.51, 25.66], [-5.88, -1.27, 26.28], [-5.88, 3.38, 28.1], [-3.86, 4.53, 29.79], [-5.89, -1.23, 30.32], [-8.0, -2.31, 6.54], [-0.0, 2.31, 6.75], [-0.0, -0.0, 8.54], [-8.0, -2.31, 10.27], [0.0, 2.31, 10.91], [-8.0, -2.31, 12.67], [0.0, 2.31, 13.28], [0.0, 0.0, 15.03], [-8.0, -2.31, 16.77], [0.0, 2.31, 17.38], [-8.0, -2.31, 19.14], [0.0, 2.31, 19.76], [0.0, 0.0, 21.5], [-8.0, -2.31, 23.24], [0.0, 2.31, 23.86], [-7.84, -2.42, 25.66], [-9.85, -1.26, 26.27], [-9.84, 3.32, 27.91], [-7.91, -2.4, 29.78], [-9.91, -1.28, 29.82], [-0.0, 4.61, 6.54], [-2.0, 5.77, 6.75], [-2.0, 3.46, 8.54], [-0.0, 4.62, 10.27], [-2.0, 5.77, 10.91], [0.0, 4.62, 12.67], [-2.0, 5.77, 13.28], [-2.0, 3.46, 15.03], [0.0, 4.62, 16.77], [-2.0, 5.77, 17.38], [0.0, 4.62, 19.14], [-2.0, 5.77, 19.76], [-2.0, 3.46, 21.5], [0.0, 4.62, 23.24], [-2.0, 5.77, 23.86], [-9.85, 1.03, 25.64], [-1.91, 5.67, 26.27], [-1.92, 3.32, 27.92], [-9.91, 0.99, 29.68], [-1.85, 5.64, 29.83], [-2.57, 2.39, 49.34], [-2.58, 5.85, 49.46], [-2.57, 5.85, 46.14], [-2.57, 2.39, 46.1], [-2.58, 2.38, 42.81], [-2.58, 5.84, 42.81], [-2.58, 5.84, 39.48], [-2.58, 2.38, 39.48], [-2.59, 2.39, 36.15], [-2.56, 5.85, 36.14], [-2.61, 5.87, 32.8], [-2.62, 2.41, 32.87], [-9.24, 2.39, 49.34], [-9.24, -1.08, 49.46], [-9.23, -1.07, 46.14], [-9.24, 2.39, 46.1], [-9.24, 2.38, 42.81], [-9.24, -1.08, 42.81], [-9.24, -1.08, 39.48], [-9.24, 2.38, 39.48], [-9.22, 2.39, 36.15], [-9.25, -1.07, 36.15], [-9.19, -1.05, 32.81], [-9.17, 2.41, 32.87], [-5.91, -1.08, 49.34], [-5.91, 2.39, 49.46], [-5.9, 2.39, 46.14], [-5.9, -1.08, 46.1], [-5.91, -1.08, 42.81], [-5.91, 2.38, 42.81], [-5.91, 2.38, 39.48], [-5.91, -1.08, 39.48], [-5.9, -1.08, 36.2], [-5.9, 2.38, 36.2], [-5.9, 2.43, 32.87], [-5.9, -1.07, 32.99]], "relaxed_positions_A": [[-6.0, 1.15, 6.54], [-8.0, 2.31, 6.75], [-8.0, -0.0, 8.54], [-6.0, 1.15, 10.27], [-8.0, 2.31, 10.91], [-6.0, 1.15, 12.67], [-8.0, 2.31, 13.28], [-8.0, 0.0, 15.03], [-6.0, 1.15, 16.77], [-8.0, 2.31, 17.38], [-6.0, 1.15, 19.14], [-8.0, 2.31, 19.76], [-8.0, 0.0, 21.5], [-6.0, 1.15, 23.24], [-8.0, 2.31, 23.86], [-5.89, 1.05, 25.62], [-7.85, 2.22, 26.22], [-7.84, -0.06, 28.0], [-5.9, 1.13, 29.87], [-8.02, 2.23, 30.31], [-2.0, 1.15, 6.54], [-4.0, 2.31, 6.75], [-4.0, -0.0, 8.54], [-2.0, 1.15, 10.27], [-4.0, 2.31, 10.91], [-2.0, 1.15, 12.67], [-4.0, 2.31, 13.28], [-4.0, 0.0, 15.03], [-2.0, 1.15, 16.77], [-4.0, 2.31, 17.38], [-2.0, 1.15, 19.14], [-4.0, 2.31, 19.76], [-4.0, 0.0, 21.5], [-2.0, 1.15, 23.24], [-4.0, 2.31, 23.86], [-1.9, 1.06, 25.61], [-3.93, 2.22, 26.22], [-3.95, -0.06, 28.0], [-1.88, 1.02, 29.66], [-3.77, 2.23, 30.32], [-4.0, 4.61, 6.54], [-6.0, -1.15, 6.75], [-6.0, 3.46, 8.54], [-4.0, 4.62, 10.27], [-6.0, -1.15, 10.91], [-4.0, 4.62, 12.67], [-6.0, -1.15, 13.28], [-6.0, 3.46, 15.03], [-4.0, 4.62, 16.77], [-6.0, -1.15, 17.38], [-4.0, 4.62, 19.14], [-6.0, -1.15, 19.76], [-6.0, 3.46, 21.5], [-4.0, 4.62, 23.24], [-6.0, -1.15, 23.86], [-3.91, 4.52, 25.62], [-5.89, -1.25, 26.24], [-5.9, 3.4, 28.07], [-3.88, 4.55, 29.78], [-5.9, -1.21, 30.35], [-8.0, -2.31, 6.54], [-0.0, 2.31, 6.75], [-0.0, -0.0, 8.54], [-8.0, -2.31, 10.27], [0.0, 2.31, 10.91], [-8.0, -2.31, 12.67], [0.0, 2.31, 13.28], [0.0, 0.0, 15.03], [-8.0, -2.31, 16.77], [0.0, 2.31, 17.38], [-8.0, -2.31, 19.14], [0.0, 2.31, 19.76], [0.0, 0.0, 21.5], [-8.0, -2.31, 23.24], [0.0, 2.31, 23.86], [-7.86, -2.4, 25.62], [-9.86, -1.24, 26.22], [-9.86, 3.35, 27.9], [-7.91, -2.38, 29.78], [-9.92, -1.27, 29.88], [-0.0, 4.61, 6.54], [-2.0, 5.77, 6.75], [-2.0, 3.46, 8.54], [-0.0, 4.62, 10.27], [-2.0, 5.77, 10.91], [0.0, 4.62, 12.67], [-2.0, 5.77, 13.28], [-2.0, 3.46, 15.03], [0.0, 4.62, 16.77], [-2.0, 5.77, 17.38], [0.0, 4.62, 19.14], [-2.0, 5.77, 19.76], [-2.0, 3.46, 21.5], [0.0, 4.62, 23.24], [-2.0, 5.77, 23.86], [-9.87, 1.06, 25.61], [-1.92, 5.69, 26.22], [-1.93, 3.35, 27.9], [-9.92, 1.02, 29.66], [-1.87, 5.66, 29.88], [-2.57, 2.39, 49.39], [-2.57, 5.86, 49.51], [-2.56, 5.86, 46.19], [-2.57, 2.39, 46.15], [-2.57, 2.39, 42.85], [-2.57, 5.85, 42.85], [-2.57, 5.85, 39.52], [-2.57, 2.39, 39.52], [-2.59, 2.39, 36.2], [-2.56, 5.86, 36.18], [-2.63, 5.9, 32.86], [-2.63, 2.42, 32.88], [-9.23, 2.39, 49.39], [-9.23, -1.07, 49.51], [-9.23, -1.07, 46.19], [-9.23, 2.39, 46.15], [-9.23, 2.39, 42.85], [-9.23, -1.07, 42.85], [-9.23, -1.07, 39.52], [-9.23, 2.39, 39.52], [-9.22, 2.39, 36.2], [-9.25, -1.07, 36.18], [-9.18, -1.03, 32.86], [-9.17, 2.42, 32.87], [-5.9, -1.07, 49.39], [-5.9, 2.4, 49.51], [-5.9, 2.4, 46.19], [-5.9, -1.07, 46.15], [-5.9, -1.07, 42.85], [-5.9, 2.39, 42.85], [-5.9, 2.39, 39.52], [-5.9, -1.07, 39.52], [-5.9, -1.08, 36.25], [-5.9, 2.38, 36.23], [-5.9, 2.42, 32.9], [-5.9, -1.08, 33.01]], "largest_force_eV_per_A": 0.013}, "run_times": ["structure search with the learned potential PET-MAD and D3 (136 atoms): 91 s on 16 vCPUs (Intel Xeon).", "r²SCAN+rVV10 potentials and edges of a bulk crystal in our DFT code, 2 runs (2 to 5 atoms): 7 to 8 s each on 16 vCPUs (AMD EPYC).", "HSE06 band edges of a bulk crystal in our DFT code, 2 runs (2 to 5 atoms): 7 to 13 s each on 16 vCPUs (AMD EPYC, Intel Xeon).", "r²SCAN+rVV10 relaxation of a slab in our DFT code, 3 runs (36 to 136 atoms): 29 to 607 s each on 16 vCPUs (Intel Xeon).", "r²SCAN+rVV10 single point of a slab in our DFT code, 3 runs (36 to 136 atoms): 18 to 727 s each on 16 vCPUs (Intel Xeon)."]}